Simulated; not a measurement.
{"material": "Pm-3m LiTl(100) on P3₁21 GeO₂(10-11)", "family": "metals on semiconductors and insulators", "design": {"substrate": "GeO2 P3_121", "film": "LiTl", "fit": 1}, "method": "One abrupt interface between two stoichiometric slabs in vacuum, at 0 K, with the film strained to the substrate. Indices are on the axes of each space group's standard setting. Each crystal was relaxed beforehand in r²SCAN+rVV10 in VASP. The learned potential PET-MAD ranked its faces and endings, and with D3 chose the arrangement, and but for magnetic metals and some other magnets set the film's thinning and inner displacements and each slab's far face, which DFT holds as they are. r²SCAN+rVV10 in our DFT code (PAW, 480 eV, dipole correction) relaxed up to 6 Å on each side of the interface, and the same atoms of each slab alone, for up to three pairs of endings. The values are those of the pair with the highest work of separation less the cost of its two cuts, which is the potential's less what the bare slabs gain in DFT. Band edges are those of the unstrained bulk crystals in HSE06, plus any spin–orbit shift from r²SCAN in VASP, lined up by the atoms' potentials in each slab's middle, and followed to the interface along any field there.", "check_against_measurements": {"summary": "The barriers were compared with published measurements on 249 pairs, whatever face was measured and with a pair's two barriers related by its measured gap, and were 0.45 eV off for electrons and 0.53 for holes (root mean square), with the largest misses on wide gaps. Their differences between two substrates under one metal beat predicting none, though for electrons only narrowly without the gaps of over 5 eV, but those between two metals on one substrate didn't: they were 0.44 eV off against 0.38, though 70% of those measured at 0.2 eV or more had the right sign. The works were compared with those of 62 pairs, mostly from liquid drops on ceramics or glass and then raised by 28% (the median by which the solid metals' calculated surface energies exceed their liquids' measured surface tensions), and were 0.76 J/m² too high on average, most of all on nitrides, SiC and diamond, and their differences were worse than predicting none (1.04 against 0.54 J/m²). The dipole is unchecked. Where two metals' barriers were calculated to differ by 0.65 eV or more, the measured difference was typically a third of that, so a ranking of metals is the calculation's, and may not hold in real contacts. The 25 electron barriers that were calculated at 0.6 eV or less, with 1.5 eV or more for holes, were 0.5 eV too low on average. About a fifth of the library was added after this comparison: most of its magnets, ordered alloys and semimetals, every crystal of over 24 atoms, and those with Pr, Nd or a noble gas. Eleven electron barriers with those metals, seven of them Cr's, were then 0.77 eV off, or 0.43 without Cr on BN, which was 2.2 eV too low. Three more were stopped unfinished.", "properties": {"electron barrier": {"bar": "missed, with an error in a change of substrate of 0.63 eV, against a bar of 0.40 and 1.31 for predicting no change", "least_change_taken_as_resolved": "0.65 eV"}, "hole barrier": {"bar": "missed, with an error in a change of substrate of 0.80 eV, against a bar of 0.40 and 1.71 for predicting no change", "least_change_taken_as_resolved": "0.8 eV"}}, "failed": {"a barrier's change between two metals on one substrate": "an error of 0.44 eV, against a bar of 0.40 and 0.38 for predicting no change", "work of separation": "an error in a change of 1.04 J/m², against a bar of 0.45 and 0.54 for predicting no change"}}, "known_limit": "Against measurements of liquid metals on crystals with a gap, this method's works of separation did worse than predicting no change. They are those of ideal, clean faces, and can be many times the measured ones, above all on diamond, SiC and nitrides.", "warnings": ["Nothing tests how far the two crystals would react in time, or whether this interface could be grown. Other faces, endings or oxygen contents can give very different values."], "caution": "Some of these results are doubtful; see the notes after them.", "substrate": {"formula": "GeO2", "space_group": "P3_121", "lattice_lengths_A": [4.927, 4.927, 5.651], "face": "(10-11)", "cells_in_the_ending": 1, "outer_planes_before_relaxing": "O, GeO at 0.9 Å, GeO₂ at 1.3 Å, GeO at 1.8 Å", "on_the_relaxed_bare_face": "each element's outermost atom lies at a depth of 0.0 Å for O and 1.1 Å for Ge", "hse06_gap_eV": 5.43, "r2scan_rvv10_gap_without_spin_orbit_coupling_eV": 4.14, "spin_orbit_coupling_included": true, "bare_ionisation_energy_eV": 9.53, "bare_electron_affinity_eV": 4.1}, "film": {"formula": "LiTl", "space_group": "Pm-3m", "lattice_lengths_A": [3.43, 3.43, 3.43], "face": "(100)", "cells_in_the_ending": 1, "outer_planes_before_relaxing": "Li, Tl at 1.7 Å", "on_the_relaxed_bare_face": "each element's outermost atom lies at a depth of 0.0 Å for Li and 1.5 Å for Tl", "note": "The lattice lengths are the unstrained crystal's, and the bare levels the strained film's.", "bare_work_function_eV": 2.85}, "fit": "3 cells of LiTl(100) on 1 of GeO₂(10-11), with [011] along [1-210], in 34.9 Å² and 78 atoms; the film is strained by +1.6% and −2.7% in the plane and +1.0% along its normal", "values": {"electron_barrier_eV": 0.22, "hole_barrier_eV": 5.21, "work_of_separation_J_per_m2": 2.44, "shortest_distance_across_A": 1.88, "interface_dipole_eV": -1.47}, "standard_errors": {"electron_barrier_eV": 0.2, "hole_barrier_eV": 0.2, "interface_dipole_eV": 0.2}, "definitions": {"electron_barrier_eV": "The substrate's conduction edge less the Fermi level.", "hole_barrier_eV": "The Fermi level less the substrate's valence edge.", "work_of_separation_J_per_m2": "The energy to part the interface into two relaxed slabs, with the film still strained.", "shortest_distance_across_A": "The shortest distance between an atom of the substrate and one of the film.", "interface_dipole_eV": "How far joining raises the film's levels against the substrate's, from where a common vacuum level puts them.", "standard_errors": "Rough allowances for tied endings, a field in a slab, charge in r²SCAN's bands or a semimetal's gap on the k-mesh. They aren't statistical, and leave out the method's own error."}, "search": ["the learned potential PET-MAD, with D3's dispersion, relaxed 32 placings of 2 pairs of endings, and has a work of separation of 2.60 J/m² for this one", "GeO₂ ends, before relaxing and in one cell of its face, in O, GeO at 0.9 Å, GeO₂ at 1.3 Å, GeO at 1.8 Å", "LiTl ends, before relaxing and in one cell of its face, in Li, Tl at 1.7 Å"], "other_endings": [], "bonding": "shortest distance across 1.88 Å (Li–O, the film's atom first); contacts within 1.17 times their covalent radii and 0.7 Å of both atoms' shortest: Li–O 20.1 per nm² at 1.88–2.10 Å, Li–Ge 2.9 per nm² at 2.65 Å", "structure": {"cell_A": [[4.927, 0.0, 0.0], [-2.464, 7.081, 0.0], [0.0, 0.0, 46.08]], "symbols": "O O Ge O Ge O Ge O O O O Ge O Ge O Ge O O O O Ge O Ge O Ge O O O O Ge O Ge O Ge O O O O Ge O Ge O Ge O O O O Ge O Ge O Ge O O Tl Li Tl Li Tl Li Tl Li Tl Li Tl Li Tl Li Tl Li Tl Li Tl Li Tl Li Tl Li", "substrate_atoms": 54, "positions_from_the_learned_potential_A": [[1.52, 1.93, 6.65], [-0.45, 4.03, 7.36], [1.49, 7.06, 8.75], [2.32, 5.78, 7.95], [0.6, 2.66, 7.8], [-0.18, 6.81, 8.5], [-1.0, 5.26, 8.4], [-0.54, 1.62, 8.81], [1.4, 3.35, 9.29], [-1.03, 4.8, 10.11], [1.8, 6.72, 10.7], [1.16, 2.75, 10.88], [2.0, 1.22, 11.18], [2.81, 5.28, 11.34], [-0.42, 2.46, 11.57], [3.62, 1.0, 11.77], [1.73, 4.05, 11.91], [-1.17, 5.78, 12.7], [3.76, 0.46, 13.41], [1.73, 2.19, 14.2], [-1.36, 5.3, 14.37], [-0.56, 3.77, 14.66], [2.73, 0.87, 14.76], [1.91, 5.05, 14.85], [1.1, 3.52, 15.14], [-0.74, 6.62, 15.32], [3.76, 1.27, 16.1], [1.3, 3.04, 16.82], [-0.74, 4.77, 17.6], [3.56, 0.79, 17.78], [1.91, 6.34, 18.07], [0.26, 3.44, 18.16], [1.91, 0.54, 18.26], [-1.36, 6.09, 18.55], [4.19, 2.12, 18.72], [1.3, 3.85, 19.51], [-1.17, 5.61, 20.22], [4.19, 0.23, 21.0], [1.07, 3.36, 21.16], [1.85, 1.83, 21.51], [2.71, 5.97, 21.55], [-0.59, 3.12, 21.63], [3.54, 1.58, 21.86], [1.69, 4.67, 22.13], [-1.23, 6.31, 22.99], [3.71, 1.13, 23.56], [1.69, 3.04, 24.52], [-1.48, 5.99, 24.67], [-0.65, 4.59, 25.37], [2.74, 1.7, 24.86], [1.81, 5.84, 25.3], [1.12, 4.19, 25.85], [1.66, 0.35, 25.51], [3.71, 1.78, 26.31], [0.96, 3.81, 39.43], [3.43, 3.81, 37.55], [0.97, 3.81, 35.96], [3.44, 3.82, 34.24], [0.97, 3.82, 32.51], [3.46, 3.86, 30.78], [1.05, 3.86, 28.95], [3.62, 3.55, 26.96], [3.42, 1.45, 39.43], [0.97, 1.45, 37.55], [3.43, 1.45, 35.96], [0.97, 1.46, 34.24], [3.44, 1.46, 32.51], [0.94, 1.48, 30.84], [3.38, 1.42, 29.24], [0.52, 1.31, 26.77], [-1.5, 6.17, 39.43], [0.97, 6.17, 37.55], [-1.5, 6.17, 35.96], [0.97, 6.18, 34.24], [-1.49, 6.18, 32.51], [0.99, 6.12, 30.85], [-1.49, 6.2, 29.0], [0.78, 6.95, 26.63]], "relaxed_positions_A": [[1.52, 1.93, 6.65], [-0.45, 4.03, 7.36], [1.49, 7.06, 8.75], [2.32, 5.78, 7.95], [0.6, 2.66, 7.8], [-0.18, 6.81, 8.5], [-1.0, 5.26, 8.4], [-0.54, 1.62, 8.81], [1.4, 3.35, 9.29], [-1.03, 4.8, 10.11], [1.8, 6.72, 10.7], [1.16, 2.75, 10.88], [2.0, 1.22, 11.18], [2.81, 5.28, 11.34], [-0.42, 2.46, 11.57], [3.62, 1.0, 11.77], [1.73, 4.05, 11.91], [-1.17, 5.78, 12.7], [3.76, 0.46, 13.41], [1.73, 2.19, 14.2], [-1.36, 5.3, 14.37], [-0.56, 3.77, 14.66], [2.73, 0.87, 14.76], [1.91, 5.05, 14.85], [1.1, 3.52, 15.14], [-0.74, 6.62, 15.32], [3.76, 1.27, 16.1], [1.3, 3.04, 16.82], [-0.74, 4.77, 17.6], [3.56, 0.79, 17.78], [1.91, 6.34, 18.07], [0.26, 3.44, 18.16], [1.91, 0.54, 18.26], [-1.36, 6.09, 18.55], [4.19, 2.12, 18.72], [1.3, 3.85, 19.51], [-1.17, 5.61, 20.22], [4.21, 0.24, 20.96], [1.08, 3.36, 21.17], [1.87, 1.82, 21.43], [2.72, 5.99, 21.57], [-0.59, 3.11, 21.61], [3.54, 1.57, 21.86], [1.68, 4.7, 22.1], [-1.22, 6.33, 22.97], [3.7, 1.09, 23.53], [1.73, 3.02, 24.4], [-1.46, 5.99, 24.67], [-0.63, 4.58, 25.31], [2.76, 1.69, 24.85], [1.81, 5.83, 25.26], [1.14, 4.14, 25.77], [1.67, 0.35, 25.5], [3.75, 1.79, 26.27], [0.94, 3.79, 39.48], [3.41, 3.79, 37.6], [0.94, 3.79, 36.02], [3.41, 3.8, 34.3], [0.95, 3.8, 32.56], [3.43, 3.86, 30.85], [1.0, 3.8, 29.1], [3.64, 3.55, 27.02], [3.4, 1.43, 39.48], [0.94, 1.43, 37.6], [3.41, 1.43, 36.02], [0.95, 1.44, 34.3], [3.41, 1.44, 32.56], [0.9, 1.41, 30.91], [3.33, 1.41, 29.29], [0.55, 1.33, 26.85], [-1.53, 6.15, 39.48], [0.94, 6.16, 37.6], [-1.52, 6.15, 36.02], [0.95, 6.16, 34.3], [-1.51, 6.16, 32.56], [0.96, 6.12, 30.9], [-1.5, 6.17, 28.95], [0.82, 6.94, 26.69]], "largest_force_eV_per_A": 0.021}, "notes_on_the_results": {"warnings": ["Alone, the slab of GeO₂ has states deep in its gap, as a face that isn't fully reconstructed does. Its bare levels, the dipole and the work may therefore be far from a real surface's, and so may the line-up where the crystals hardly bond.", "The Fermi level has reached r²SCAN's own conduction band, whose carriers hold it back, so the barriers are less sure. The edges are read just behind the relaxed atoms.", "Alone, the slab of GeO₂ has rearranged, moving an atom of O by 2.0 Å. Its bare levels are that slab's, and the work is measured against it."]}, "run_times": ["structure search with the learned potential PET-MAD and D3 (78 atoms): 255 s on 16 vCPUs (AMD EPYC).", "r²SCAN+rVV10 potentials and edges of a bulk crystal in our DFT code (9 atoms): 4 s on 16 vCPUs (AMD EPYC).", "HSE06 band edges of a bulk crystal in our DFT code (9 atoms): 9 s on 16 vCPUs (AMD EPYC).", "r²SCAN+rVV10 relaxation of a slab in our DFT code, 3 runs (24 to 78 atoms): 25 to 133 s each on 16 vCPUs (AMD EPYC, Intel Xeon).", "r²SCAN+rVV10 single point of a slab in our DFT code, 3 runs (24 to 78 atoms): 29 to 122 s each on 16 vCPUs (AMD EPYC, Intel Xeon)."]}